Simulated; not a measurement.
{"reaction": "Pt(CH3)2(cod) + O → Pt(cyclo[CH2CH2CHCHCH2CHCHCH])(CH3)2 + OH", "what": "Abstraction in the gas: O takes H from C.", "abbreviations": {"cod": "1,5-cyclooctadiene, C8H12"}, "about": "One reaction of two uncharged molecules in the gas. The first is a precursor for atomic layer or chemical vapour deposition, a fragment of one or the product of its earlier exchanges, and the other a co-reactant, etchant, by-product or radical that it may meet. Such reactions run where doses overlap, and are only analogues of those on a surface. The reaction was listed by rule, so the same pair may react faster in another way, and its molecules may never have been made. Each is taken as a monomer, though some, such as BH3 and many of Al's, dimerise. Formulas show which atoms are joined, and no multiple bonds.", "method": {"program": "PySCF 2.15.1, in Gaussian basis sets with density fitting. Elements beyond Kr have scalar-relativistic core potentials, and lighter ones no relativity.", "search": "The learned potential OrbMol-v2 searched each molecule's shapes, conformers and spins. It sought the path from random guesses with the bonds half made, and by drawing the free molecules together, and followed each saddle down on both sides. Isomers of one complex are taken to interconvert freely.", "structures": "The lowest few forms of each molecule and the lowest path's saddles were relaxed in ωB97X-D3(BJ), in def2-TZVP with def2-SVP on C and H. So were that path's intermediates, and the reactants' complex and the deepest one where the potential binds them by over 34 kJ/mol, in one whole spin. That functional also gave the harmonic vibrations (by finite differences), the dipoles, the Mayer bond orders and the Hirshfeld charges, whose free atoms are spherical, spin-restricted Hartree–Fock ones.", "energies": "Single points on those structures in def2-TZVPD, with no counterpoise correction. ωB97M-V is the main method, and each molecule has the spin that is lowest in it. Open shells are unrestricted, and so is a singlet saddle, pair's complex or molecule with a partly filled d shell, where ωB97X-D3(BJ) finds that lower. Those states were tested for stability only in that functional, from which the others start. The d⁰ molecules of Cr, Ru and Os were tested too, unless a doubt says otherwise, but are taken as open shells only where all four functionals prefer that by 8 kJ/mol or more, since exact exchange favours it. Other singlet molecules are restricted and untested. r²SCAN has no exact exchange, and usually puts barriers too low. Spin–orbit coupling is left out, but for the levels of free O, OH and halogen atoms, which are from separate first-order PBE0 runs in our DFT code.", "thermal_terms": "Ideal gases at 1 bar, of rigid rotors with unscaled harmonic vibrations, each in one conformer. The entropy of modes under about 100 cm⁻¹ is damped by Grimme's formula. All the methods share these terms.", "rates": "Transition-state theory from the free reactants over each saddle, with Eckart's tunnelling. That is in series with their meeting, as hard spheres 5 Å across, and with the products' parting, by detailed balance with such a meeting (or for a single product, with its falling apart at kT/h). They're forward rates, in the limit of high pressure, with any complex in a steady state. An error of 10 kJ/mol changes one eightfold at 300 °C. The shared entropies' error can be tenfold too, and isn't in the spread."}, "known_errors": ["Against measurements on small molecules, ωB97M-V missed three of our five marks. Its reaction enthalpies are off by 7 kJ/mol on average (8%) in 27 cases with no transition metal, which passed, and by 20 (24%) in 14 with one, which missed. Its 16 rates of abstraction are off threefold on average, which passed. Its 12 other rates are off twentyfold, and their changes between like cases by 106%, which missed. The worst are its only two of transition metals: Ti(NMe2)4 with NH3 is ten million times too slow, for no known reason, and Fe(CO)4 with H2, which changes spin, 20,000 times too fast. Its 20 activation energies are off by 7 kJ/mol (42%), which missed. In that order CCSD(T), which lacks that Ti case, is off by 6%, 16%, elevenfold, eightfold and 21%. Four more cases have no calculated rate. Nearly all the rates are of silanes and germanes, and none is of Mo, W, Ru, Rh or Ir, nor of an exchange between centres, a silylation, an addition to an oxo or a transfer of O.", "In 47 random cases with a rate, most of them small, a separate search from other random starts gave one over ten times higher in 1 (2%), by 300,000 times, and over ten times lower in 2.", "DFT refines only the potential's lowest saddle for a stage, unless that fails. "], "molecules": {"Pt(CH3)2(cod)": {"spin": "singlet", "reacting_bonds": ["C–H 1.11 Å, order 0.94"], "charges_e": ["Pt +0.36", "C -0.07"], "dipole_D": 3.82, "symmetry_number": 2}, "O": {"spin": "triplet", "dipole_D": 0.0, "symmetry_number": 1}, "Pt(cyclo[CH2CH2CHCHCH2CHCHCH])(CH3)2": {"spin": "doublet", "charges_e": ["Pt +0.35"], "dipole_D": 3.62, "symmetry_number": 1}, "OH": {"spin": "doublet", "reacting_bonds": ["O–H 0.98 Å, order 0.99"], "charges_e": ["O -0.17"], "dipole_D": 1.75, "symmetry_number": 1}}, "reaction_enthalpy_at_298_K_kJ_mol": {"ωB97M-V": -56.0, "PW6B95-D3(BJ)": -62.7, "PBE0-D3(BJ)": -64.4, "r²SCAN-D4": -84.2, "range": "28.2 kJ/mol, 42% of their mean size", "signs": "agree"}, "of_which_zero_point_kJ_mol": -15.1, "reaction_entropy_at_298_K_J_mol_K": 38.5, "ωB97M-V_reaction_free_energy_at_1_bar_kJ_mol": {"100 °C": -70.3, "200 °C": -74.4, "300 °C": -78.5, "400 °C": -82.7}, "paths": [{"whole_spin": "triplet", "tries": 128, "path": "The lowest found. A lower one may exist.", "stages": [{"saddle_between": "the reactants' complex and the products' complex, by descents on the potential, whose saddle is like this one", "imaginary_mode_cm-1": "1893i", "enthalpy_over_the_free_reactants_at_298_K_kJ_mol": {"ωB97M-V": -29.5, "PW6B95-D3(BJ)": -40.5, "PBE0-D3(BJ)": -41.9, "r²SCAN-D4": -84.2, "range": "54.7 kJ/mol, 112% of their mean size", "signs": "agree"}, "of_which_zero_point_kJ_mol": -10.3, "entropy_at_298_K_J_mol_K": -124.3, "parting": ["C–H 1.31 Å, order 0.55"], "forming": ["O–H 1.22 Å, order 0.46"], "other_bonds_between_the_two": ["Pt–O 2.20 Å, order 0.62"], "charge_on_the_first_reactants_atoms_e": 0.32, "spin_on_them": 1.11, "structure_Å": "Pt 0.00 0.00 0.00; C 1.94 -0.14 -0.64; H 2.02 0.02 -1.73; H 2.53 0.63 -0.13; H 2.36 -1.13 -0.40; C -0.15 1.65 -1.20; H -0.25 1.34 -2.25; H 0.75 2.28 -1.10; H -1.03 2.25 -0.92; C 0.36 -1.42 1.80; H 1.45 -1.39 1.90; C -0.16 -2.22 0.81; H 0.57 -2.74 0.18; C -1.60 -2.69 0.69; H -1.59 -3.71 0.29; H -2.04 -2.77 1.69; C -2.47 -1.81 -0.22; H -2.24 -2.04 -1.27; H -3.54 -2.07 -0.08; C -2.28 -0.33 -0.03; H -2.59 0.29 -0.88; C -2.00 0.34 1.14; H -2.05 1.43 1.11; C -1.82 -0.25 2.53; H -2.48 -1.12 2.68; H -2.14 0.50 3.27; C -0.36 -0.60 2.81; H -0.13 -0.85 3.86; H 0.26 0.52 2.58; O 0.62 1.27 1.68"}], "lowest_complexes_found": [{"what": "the products' complex", "enthalpy_over_the_free_reactants_at_298_K_kJ_mol": {"ωB97M-V": -131.5, "PW6B95-D3(BJ)": -135.8, "PBE0-D3(BJ)": -134.7, "r²SCAN-D4": -176.1, "range": "44.6 kJ/mol, 31% of their mean size", "signs": "agree"}, "entropy_at_298_K_J_mol_K": -100.1, "parting": ["C–H 3.78 Å, order 0.00"], "forming": ["O–H 0.97 Å, order 0.96"], "other_bonds_between_the_two": ["Pt–O 2.17 Å, order 0.75"], "charge_on_the_first_reactants_atoms_e": 0.41, "spin_on_them": 1.65}, {"what": "the reactants' complex", "enthalpy_over_the_free_reactants_at_298_K_kJ_mol": {"ωB97M-V": -73.9, "PW6B95-D3(BJ)": -75.9, "PBE0-D3(BJ)": -75.8, "r²SCAN-D4": -108.6, "range": "34.7 kJ/mol, 42% of their mean size", "signs": "agree"}, "entropy_at_298_K_J_mol_K": -116.3, "parting": ["C–H 1.10 Å, order 0.92"], "forming": ["O–H 2.50 Å, order 0.00"], "other_bonds_between_the_two": ["Pt–O 2.10 Å, order 0.74"], "charge_on_the_first_reactants_atoms_e": 0.28, "spin_on_them": 0.72}]}], "rates": {"°C": [100, 200, 300, 400], "log10_rate_constant_cm3_per_molecule_and_s": {"ωB97M-V": [-9.4, -9.6, -9.9, -10.2], "PW6B95-D3(BJ)": [-9.3, -9.2, -9.3, -9.5], "PBE0-D3(BJ)": [-9.3, -9.2, -9.3, -9.4], "r²SCAN-D4": [-9.2, -9.2, -9.2, -9.1], "range": [0.2, 0.4, 0.7, 1.1]}, "ωB97M-V_log10_chance_per_collision": [-0.1, -0.4, -0.8, -1.1], "ωB97M-V_limited_at_300_°C_by": "a saddle", "ωB97M-V_tunnelling_factor_at_the_highest_saddle": [1.0, 1.0, 1.0, 1.0]}, "doubts": ["Some of these results are doubtful; see the notes after them."], "notes_on_the_results": {"doubts": ["Its highest saddle lies below the free reactants in electronic energy, where transition-state theory overstates the rate. No barrier was sought on the way into the complex before it."]}, "run_times": ["search over shapes, conformers and spins, with the learned potential OrbMol-v2, 2 runs (28 to 29 atoms): 116 to 180 s each on 16 vCPUs (AMD EPYC).", "ωB97X-D3(BJ) relaxations and vibrations, and single points in four functionals, in PySCF, 2 runs (28 to 29 atoms): 2,460 to 5,615 s each on 8 vCPUs (AMD EPYC).", "ωB97X-D3(BJ) relaxations and vibrations, and single points in four functionals, in PySCF, 2 runs (1 to 2 atoms): 5 to 7 s each on 4 vCPUs (AMD EPYC).", "search over shapes, conformers and spins, with the learned potential OrbMol-v2 (2 atoms): 9 s on 4 vCPUs (Intel Xeon).", "search for a reaction's path, with the learned potential OrbMol-v2, 2 runs (30 atoms): 1,185 to 1,268 s each on 16 vCPUs (AMD EPYC).", "ωB97X-D3(BJ) saddle search and vibrations, and single points in four functionals, in PySCF (30 atoms): 5,726 s on 16 vCPUs (AMD EPYC).", "ωB97X-D3(BJ) relaxation of a complex, its vibrations, and single points in four functionals, in PySCF, 2 runs (30 atoms): 3,604 to 5,752 s each on 16 vCPUs (AMD EPYC)."]}